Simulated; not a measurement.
{"material": "R-3c Ba₃W₂O₉(11-23) on F-43m SiC(110)", "family": "junctions of semiconductors and insulators", "design": {"substrate": "SiC", "film": "Ba3W2O9", "fit": 1}, "method": "One abrupt interface between two stoichiometric slabs in vacuum, at 0 K, with the film strained to the substrate. Indices are on the axes of each space group's standard setting. Each crystal was relaxed beforehand in r²SCAN+rVV10 in VASP. The learned potential PET-MAD ranked its faces and endings, and with D3 chose the arrangement, and but for magnetic metals and some other magnets set the film's thinning and inner displacements and each slab's far face, which DFT holds as they are. r²SCAN+rVV10 in our DFT code (PAW, 480 eV, dipole correction) relaxed up to 6 Å on each side of the interface, and the same atoms of each slab alone, for up to three pairs of endings. The values are those of the pair with the highest work of separation less the cost of its two cuts, which is the potential's less what the bare slabs gain in DFT. Band edges are those of the unstrained bulk crystals in HSE06, plus any spin–orbit shift from r²SCAN in VASP, lined up by the atoms' potentials in each slab's middle, and followed to the interface along any field there.", "check_against_measurements": {"summary": "The valence offsets were compared with published measurements on 103 pairs, whatever face was measured, and the conduction offsets on 40, many of them derived from measured gaps. They were 0.91 and 0.93 eV off (root mean square). Half of the valence offsets were within 0.38 eV, but 19 missed by over 1 eV, and the worst by 3.9 eV. Sorted afterwards, those with a face that is said to be made neutral by a partly filled plane, or with a warning of a field, did no better than predicting no change, and those with a gap of over 6 eV were about 1.2 eV off. The work and the dipole are unchecked. About a fifth of the library was added after this comparison: most of its magnets, ordered alloys and semimetals, every crystal of over 24 atoms, and those with Pr, Nd or a noble gas.", "properties": {"valence offset": {"bar": "missed, with a mean error in a change of 0.92 eV, against a bar of 0.35 and 1.76 for predicting no change", "least_change_taken_as_resolved": "0.95 eV"}, "conduction offset": {"bar": "missed, with a mean error in a change of 0.70 eV, against a bar of 0.35 and 1.42 for predicting no change", "least_change_taken_as_resolved": "0.95 eV"}}}, "known_limit": "Our DFT code often warns that a k-mesh, which is shifted off Γ, lacks the crystal's symmetry. For 107 bulk crystals with that warning, the HSE06 gaps were within 0.1 eV of VASP's. Its effect on the slabs is untested.", "warnings": ["Only those faces of Ba₃W₂O₉ that have small cells were tried, so it may have one of lower energy.", "Nothing tests how far the two crystals would react in time, or whether this interface could be grown. Other faces, endings or oxygen contents can give very different values."], "caution": "Some of these results are doubtful; see the notes after them.", "substrate": {"formula": "SiC", "space_group": "F-43m", "lattice_lengths_A": [4.35, 4.35, 4.35], "face": "(110)", "cells_in_the_ending": 1, "outer_planes_before_relaxing": "SiC, SiC at 1.5 Å", "on_the_relaxed_bare_face": "each element's outermost atom lies at a depth of 0.0 Å for C and 0.2 Å for Si", "hse06_gap_eV": 2.22, "r2scan_rvv10_gap_without_spin_orbit_coupling_eV": 1.68, "spin_orbit_coupling_included": false, "bare_ionisation_energy_eV": 6.72, "bare_electron_affinity_eV": 4.49}, "film": {"formula": "Ba3W2O9", "space_group": "R-3c", "lattice_lengths_A": [10.1, 10.1, 13.839], "face": "(11-23)", "cells_in_the_ending": 1, "outer_planes_before_relaxing": "O, WO₅ at 0.7 Å, Ba₃WO₃ at 1.8 Å, Ba₃WO₃ at 2.3 Å (the cut goes through a plane of WO₆, and leaves it partly filled, with O)", "on_the_relaxed_bare_face": "each element's outermost atom lies at a depth of 0.0 Å for O, 1.1 Å for W and 1.5 Å for Ba", "note": "The lattice lengths are the unstrained crystal's, and the bare levels the strained film's.", "hse06_gap_eV": 4.92, "r2scan_rvv10_gap_without_spin_orbit_coupling_eV": 3.89, "spin_orbit_coupling_included": true, "bare_ionisation_energy_eV": 7.38, "bare_electron_affinity_eV": 2.45}, "fit": "1 cell of Ba₃W₂O₉(11-23) on 9 of SiC(110), with [01-1-1] along [1-11], in 120.4 Å² and 384 atoms; the film is strained by +2.4% and −1.7% in the plane and +0.1% along its normal", "values": {"valence_offset_eV": -2.88, "conduction_offset_eV": -0.18, "work_of_separation_J_per_m2": 1.52, "shortest_distance_across_A": 1.68, "interface_dipole_eV": -2.22, "alignment": "staggered (type II), with the lower conduction edge in Ba₃W₂O₉ and the higher valence edge in SiC"}, "standard_errors": {}, "definitions": {"valence_offset_eV": "The film's valence edge less the substrate's.", "conduction_offset_eV": "The film's conduction edge less the substrate's.", "work_of_separation_J_per_m2": "The energy to part the interface into two relaxed slabs, with the film still strained.", "shortest_distance_across_A": "The shortest distance between an atom of the substrate and one of the film.", "interface_dipole_eV": "How far joining raises the film's levels against the substrate's, from where a common vacuum level puts them."}, "search": ["the learned potential PET-MAD, with D3's dispersion, relaxed 32 placings, and has a work of separation of 1.64 J/m² for this one", "SiC ends, before relaxing and in one cell of its face, in SiC, SiC at 1.5 Å", "Ba₃W₂O₉ ends, before relaxing and in one cell of its face, in O, WO₅ at 0.7 Å, Ba₃WO₃ at 1.8 Å, Ba₃WO₃ at 2.3 Å (the cut goes through a plane of WO₆, and leaves it partly filled, with O)"], "other_endings": [], "bonding": "shortest distance across 1.68 Å (O–Si, the film's atom first); contacts within 1.17 times their covalent radii and 0.7 Å of both atoms' shortest: O–Si 5.0 per nm² at 1.68–1.77 Å, W–C 1.7 per nm² at 2.30–2.39 Å, Ba–C 5.0 per nm² at 2.98–3.33 Å, Ba–Si 2.5 per nm² at 3.25–3.64 Å", "structure": {"cell_A": [[-6.152, 4.35, 0.0], [-9.228, -13.051, 0.0], [0.0, 0.0, 53.76]], "symbols": "Si C Si C Si C Si C Si C Si C Si C Si C Si C Si C Si C Si C Si C Si C Si C Si C Si C Si C Si C Si C Si C Si C Si C Si C Si C Si C Si C Si C Si C Si C Si C Si C Si C Si C Si C Si C Si C Si C Si C Si C Si C Si C Si C Si C Si C Si C Si C Si C Si C Si C Si C Si C Si C Si C Si C Si C Si C Si C Si C Si C Si C Si C Si C Si C Si C Si C Si C Si C Si C Si C Si C Si C Si C Si C Si C Si C Si C Si C Si C Si C Si C Si C Si C Si C Si C Si C Si C Si C Si C Si C Si C Si C Si C Si C Si C Si C Si C Si C Si C Si C Si C Si C Si C Si C Si C Si C Si C Si C O W O O O O O Ba O Ba Ba W O O O O W Ba Ba O Ba O O O O O O W W O O O O O O Ba O Ba Ba W O O O O W Ba Ba O Ba O O O O O O W W O O O O O O Ba O Ba Ba W O O O O W Ba Ba O Ba O O O O O O W W O O O O O O Ba O Ba Ba W O O O O W Ba Ba O Ba O O O O O O W W O O O O O O Ba O Ba Ba W O O O O W Ba Ba O Ba O O O O O O W W O O O O O O Ba O Ba Ba W O O O O W Ba Ba O Ba O O O O O W O", "substrate_atoms": 216, "positions_from_the_learned_potential_A": [[-10.77, -6.75, 7.21], [-12.31, -7.57, 6.97], [-12.31, -8.7, 8.44], [-10.77, -5.41, 8.48], [-10.77, -6.53, 10.05], [-12.31, -7.62, 10.02], [-12.31, -8.7, 11.56], [-10.77, -5.43, 11.56], [-10.77, -6.53, 13.1], [-12.3, -7.61, 13.1], [-12.3, -8.7, 14.64], [-10.77, -5.44, 14.64], [-10.77, -6.53, 16.18], [-12.3, -7.61, 16.18], [-12.3, -8.7, 17.71], [-10.77, -5.44, 17.71], [-10.77, -6.52, 19.25], [-12.3, -7.61, 19.23], [-12.31, -8.72, 20.75], [-10.75, -5.44, 20.76], [-10.74, -6.54, 22.33], [-12.29, -7.59, 22.24], [-12.31, -8.73, 23.7], [-10.7, -5.48, 23.76], [-7.69, -6.75, 7.21], [-9.23, -7.57, 6.97], [-9.23, -8.7, 8.44], [-7.69, -5.41, 8.48], [-7.69, -6.53, 10.05], [-9.23, -7.62, 10.02], [-9.23, -8.7, 11.56], [-7.69, -5.43, 11.56], [-7.69, -6.53, 13.1], [-9.23, -7.61, 13.1], [-9.23, -8.7, 14.64], [-7.69, -5.44, 14.64], [-7.69, -6.53, 16.18], [-9.23, -7.61, 16.18], [-9.23, -8.7, 17.71], [-7.69, -5.44, 17.71], [-7.68, -6.52, 19.27], [-9.23, -7.6, 19.23], [-9.23, -8.72, 20.74], [-7.68, -5.45, 20.82], [-7.67, -6.54, 22.42], [-9.19, -7.62, 22.3], [-9.25, -8.97, 23.54], [-7.67, -5.43, 23.96], [-7.69, -2.4, 7.21], [-9.23, -3.22, 6.97], [-9.23, -4.35, 8.44], [-7.69, -1.06, 8.48], [-7.69, -2.18, 10.05], [-9.23, -3.27, 10.02], [-9.23, -4.35, 11.56], [-7.69, -1.08, 11.56], [-7.69, -2.18, 13.1], [-9.23, -3.26, 13.1], [-9.23, -4.35, 14.64], [-7.69, -1.09, 14.64], [-7.69, -2.18, 16.18], [-9.23, -3.26, 16.18], [-9.23, -4.35, 17.71], [-7.69, -1.09, 17.71], [-7.69, -2.17, 19.26], [-9.22, -3.27, 19.25], [-9.22, -4.35, 20.8], [-7.69, -1.08, 20.8], [-7.7, -2.16, 22.39], [-9.21, -3.27, 22.34], [-9.23, -4.46, 23.82], [-7.7, -1.02, 23.85], [-10.77, -2.4, 7.21], [-6.15, -7.57, 6.97], [-6.15, -8.7, 8.44], [-4.62, -5.41, 8.48], [-10.77, -2.18, 10.05], [-6.15, -7.62, 10.02], [-6.15, -8.7, 11.56], [-4.62, -5.43, 11.56], [-10.77, -2.18, 13.1], [-6.15, -7.61, 13.1], [-12.3, -4.35, 14.64], [-4.61, -5.44, 14.64], [-10.77, -2.18, 16.18], [-6.15, -7.61, 16.18], [-12.3, -4.35, 17.71], [-4.61, -5.44, 17.71], [-10.76, -2.18, 19.26], [-6.15, -7.61, 19.26], [-12.29, -4.36, 20.8], [-4.62, -5.46, 20.79], [-10.76, -2.22, 22.37], [-6.15, -7.64, 22.4], [-12.21, -4.55, 23.86], [-4.6, -5.37, 23.8], [-4.62, -2.4, 7.21], [-6.15, -3.22, 6.97], [-6.15, -4.35, 8.44], [-4.62, -1.06, 8.48], [-4.62, -2.18, 10.05], [-6.15, -3.27, 10.02], [-6.15, -4.35, 11.56], [-4.62, -1.08, 11.56], [-4.61, -2.18, 13.1], [-6.15, -3.26, 13.1], [-6.15, -4.35, 14.64], [-4.61, -1.09, 14.64], [-4.61, -2.18, 16.18], [-6.15, -3.26, 16.18], [-6.15, -4.35, 17.71], [-4.61, -1.09, 17.71], [-4.62, -2.16, 19.28], [-6.15, -3.26, 19.25], [-6.15, -4.36, 20.77], [-4.63, -1.09, 20.83], [-4.63, -2.16, 22.42], [-6.17, -3.24, 22.32], [-6.16, -4.59, 23.55], [-4.66, -1.08, 23.9], [-4.62, 1.95, 7.21], [-6.15, 1.13, 6.97], [-6.15, 0.0, 8.44], [-13.84, -9.76, 8.48], [-4.62, 2.17, 10.05], [-6.15, 1.08, 10.02], [-6.15, 0.0, 11.56], [-13.84, -9.78, 11.56], [-4.61, 2.18, 13.1], [-6.15, 1.09, 13.1], [-6.15, -0.0, 14.64], [-4.61, 3.26, 14.64], [-4.61, 2.18, 16.18], [-6.15, 1.09, 16.18], [-6.15, -0.0, 17.71], [-4.61, 3.26, 17.71], [-4.62, 2.17, 19.27], [-6.16, 1.08, 19.26], [-6.15, 0.02, 20.83], [-4.62, 3.26, 20.79], [-4.63, 2.22, 22.43], [-6.15, 1.11, 22.37], [-6.16, -0.03, 23.9], [-13.86, -9.65, 23.86], [-7.69, 1.95, 7.21], [-3.08, -3.22, 6.97], [-3.08, -4.35, 8.44], [-1.54, -1.06, 8.48], [-7.69, 2.17, 10.05], [-3.08, -3.27, 10.02], [-3.08, -4.35, 11.56], [-1.54, -1.08, 11.56], [-7.69, 2.18, 13.1], [-3.08, -3.26, 13.1], [-9.23, -0.0, 14.64], [-1.54, -1.09, 14.64], [-1.54, -2.18, 16.18], [-3.08, -3.26, 16.18], [-9.23, -0.0, 17.71], [-1.54, -1.09, 17.71], [-1.54, -2.17, 19.26], [-3.09, -3.26, 19.23], [-3.08, -4.35, 20.75], [-1.55, -1.09, 20.77], [-1.53, -2.16, 22.37], [-3.09, -3.21, 22.27], [-9.22, -0.21, 23.48], [-1.56, -1.1, 23.81], [-10.77, -11.1, 7.21], [-3.08, 1.13, 6.97], [-3.08, 0.0, 8.44], [-10.77, -9.76, 8.48], [-10.77, -10.88, 10.05], [-3.08, 1.08, 10.02], [-3.08, 0.0, 11.56], [-10.77, -9.78, 11.56], [-10.77, -10.88, 13.1], [-3.08, 1.09, 13.1], [-3.08, -0.0, 14.64], [-10.77, -9.79, 14.64], [-10.77, -10.88, 16.18], [-3.08, 1.09, 16.18], [-3.08, -0.0, 17.71], [-10.77, -9.79, 17.71], [-10.77, -10.89, 19.25], [-3.08, 1.08, 19.26], [-3.08, 0.01, 20.83], [-10.77, -9.8, 20.76], [-10.8, -10.88, 22.34], [-3.11, 1.1, 22.38], [-3.07, -0.13, 23.86], [-10.81, -9.71, 23.78], [-13.85, -6.75, 7.21], [-9.23, -11.92, 6.97], [-9.23, -13.05, 8.44], [-7.69, -9.76, 8.48], [-13.84, -6.53, 10.05], [-9.23, -11.97, 10.02], [-9.23, -13.05, 11.56], [-7.69, -9.78, 11.56], [-13.84, -6.53, 13.1], [-9.23, -11.96, 13.1], [-6.15, 4.35, 14.64], [-7.69, -9.79, 14.64], [-13.84, -6.53, 16.18], [-9.23, -11.96, 16.18], [-6.15, 4.35, 17.71], [-7.69, -9.79, 17.71], [-13.84, -6.53, 19.23], [-9.23, -11.96, 19.23], [-0.01, -0.01, 20.76], [-7.68, -9.78, 20.75], [-13.85, -6.57, 22.25], [-9.26, -11.94, 22.25], [-0.08, -0.11, 23.7], [-7.69, -9.87, 23.82], [-12.1, -6.93, 46.79], [-11.23, -8.0, 45.68], [-11.97, -9.62, 45.57], [-9.46, -8.01, 45.9], [-5.2, 1.85, 45.51], [-7.79, 0.36, 45.33], [-6.74, -6.95, 45.1], [-7.17, -9.37, 45.29], [-10.26, -3.07, 44.75], [-7.84, -2.15, 44.14], [-2.86, 0.88, 44.41], [-6.44, 1.16, 44.45], [-9.25, -10.99, 44.32], [-5.32, -0.54, 44.23], [-5.8, -4.54, 44.44], [-11.55, -7.19, 44.11], [-5.34, -6.28, 44.01], [-3.7, -3.11, 43.63], [-8.81, -6.08, 43.79], [-7.31, 2.7, 43.92], [-13.98, -8.94, 43.63], [-5.04, 1.56, 42.8], [-7.2, 0.22, 42.67], [-3.91, -5.52, 42.94], [-6.35, -6.74, 42.55], [-11.38, -10.09, 42.66], [-8.99, -8.6, 42.81], [-9.57, -10.32, 42.67], [-5.32, -0.39, 42.16], [-5.91, -2.11, 42.09], [-3.5, -0.59, 42.19], [-8.47, -3.75, 42.07], [-10.96, -5.1, 41.98], [-9.86, -12.24, 41.97], [-13.86, -6.56, 42.04], [-7.05, 2.5, 41.03], [-13.75, -9.02, 40.93], [-11.12, -7.66, 40.85], [-6.03, -4.75, 40.89], [-9.76, -4.31, 40.9], [-3.42, -3.28, 40.87], [-8.7, -6.1, 40.79], [-9.59, -10.11, 40.57], [-5.61, 0.18, 40.47], [-8.49, -11.87, 40.41], [-7.13, -8.53, 40.6], [-2.95, 1.54, 40.37], [-10.59, -2.8, 40.38], [-8.17, -1.28, 40.33], [-8.42, -3.99, 39.31], [-10.6, -5.31, 39.3], [-13.45, -6.73, 39.31], [-9.76, -12.51, 39.29], [-5.58, -2.5, 39.2], [-3.12, -1.02, 39.21], [-3.78, -2.7, 39.19], [-8.71, -5.95, 38.71], [-9.37, -7.64, 38.69], [-6.91, -6.16, 38.71], [-11.96, -9.19, 38.62], [-5.19, 2.42, 38.6], [-4.08, -4.66, 38.59], [-8.04, 1.0, 38.61], [-10.5, -3.04, 37.56], [-8.03, -1.49, 37.55], [-5.39, -0.1, 37.5], [-9.56, -10.23, 37.53], [-13.23, -9.83, 37.49], [-6.92, -8.81, 37.47], [-2.93, 1.45, 37.39], [-3.82, -2.59, 37.11], [-9.06, -5.38, 37.03], [-8.91, -0.01, 37.01], [-1.37, -1.03, 37.0], [-6.43, -3.96, 36.96], [-14.11, -8.35, 36.95], [-11.65, -6.8, 36.94], [-11.91, -9.53, 35.9], [-4.87, 2.2, 35.89], [-7.72, 0.78, 35.9], [-4.03, -5.0, 35.88], [-9.08, -8.04, 35.79], [-6.62, -6.55, 35.8], [-7.27, -8.24, 35.78], [-2.98, 1.56, 35.3], [-3.64, -0.13, 35.28], [-10.4, -11.69, 35.3], [-6.23, -1.67, 35.21], [-8.69, -3.12, 35.19], [-7.57, -10.2, 35.18], [-11.54, -4.54, 35.2], [-13.99, -8.58, 34.15], [-11.52, -7.03, 34.14], [-8.88, -5.64, 34.09], [-3.82, -2.71, 34.12], [-7.5, -2.32, 34.08], [-1.19, -1.3, 34.06], [-6.43, -4.09, 33.98], [-7.31, -8.13, 33.7], [-3.33, 2.13, 33.62], [-12.4, -5.55, 33.6], [-4.87, -6.57, 33.59], [-9.93, -9.5, 33.55], [-8.38, -0.84, 33.54], [-5.92, 0.72, 33.53], [-6.18, -2.02, 32.49], [-8.36, -3.34, 32.48], [-11.21, -4.75, 32.49], [-7.52, -10.54, 32.47], [-3.34, -0.53, 32.38], [-10.11, -12.09, 32.39], [-1.54, -0.73, 32.37], [-6.47, -3.98, 31.89], [-7.13, -5.66, 31.87], [-4.67, -4.18, 31.89], [-9.72, -7.21, 31.8], [-12.18, -8.66, 31.78], [-7.99, 1.66, 31.77], [-5.8, 2.97, 31.79], [-8.32, -0.99, 30.92], [-5.79, 0.45, 30.62], [-3.16, 1.91, 30.8], [-7.29, -8.24, 30.76], [-10.98, -7.86, 30.71], [-10.75, -2.5, 30.38], [-9.98, -9.67, 30.65], [-1.59, -0.64, 30.26], [-6.85, -3.34, 30.23], [-6.67, 1.98, 30.13], [-14.5, -7.79, 30.29], [-4.21, -1.87, 30.05], [-11.83, -6.34, 30.2], [-9.39, -4.81, 30.22], [-9.58, -7.56, 29.18], [-11.81, -8.88, 29.11], [-5.45, 2.74, 29.04], [-7.88, 1.3, 28.95], [-6.81, -5.84, 28.86], [-4.32, -4.48, 28.92], [-5.02, -6.11, 28.79], [-9.92, -9.59, 28.6], [-10.58, -11.27, 28.39], [-8.16, -9.87, 28.8], [-4.07, 0.09, 27.73], [-6.17, -1.58, 27.05], [-11.72, -3.8, 28.13], [-9.34, -2.58, 27.98], [-11.64, -6.62, 27.65], [-9.62, -5.05, 27.15], [-7.01, -3.9, 26.89], [-1.26, -0.67, 26.96], [-4.68, -0.82, 26.28], [-14.12, -8.13, 27.04], [-3.59, -2.24, 26.41], [-5.09, -6.01, 26.78], [-10.16, -8.89, 26.95], [-10.51, -3.51, 26.62], [-8.52, -0.26, 26.71], [-7.95, -7.36, 26.76], [-6.01, 0.56, 25.48], [-12.69, -10.38, 26.62], [-3.18, 0.46, 25.42], [-9.28, -3.4, 25.19], [-5.79, -8.16, 25.39], [-9.53, -11.98, 24.99], [-7.61, -9.9, 26.41], [-14.02, -7.05, 25.56], [-12.34, -7.69, 25.09]], "relaxed_positions_A": [[-10.77, -6.75, 7.21], [-12.31, -7.57, 6.97], [-12.31, -8.7, 8.44], [-10.77, -5.41, 8.48], [-10.77, -6.53, 10.05], [-12.31, -7.62, 10.02], [-12.31, -8.7, 11.56], [-10.77, -5.43, 11.56], [-10.77, -6.53, 13.1], [-12.3, -7.61, 13.1], [-12.3, -8.7, 14.64], [-10.77, -5.44, 14.64], [-10.77, -6.53, 16.18], [-12.3, -7.61, 16.18], [-12.3, -8.7, 17.71], [-10.77, -5.44, 17.71], [-10.77, -6.52, 19.25], [-12.3, -7.61, 19.23], [-12.31, -8.7, 20.76], [-10.75, -5.44, 20.78], [-10.73, -6.54, 22.33], [-12.3, -7.57, 22.26], [-12.31, -8.71, 23.7], [-10.67, -5.52, 23.82], [-7.69, -6.75, 7.21], [-9.23, -7.57, 6.97], [-9.23, -8.7, 8.44], [-7.69, -5.41, 8.48], [-7.69, -6.53, 10.05], [-9.23, -7.62, 10.02], [-9.23, -8.7, 11.56], [-7.69, -5.43, 11.56], [-7.69, -6.53, 13.1], [-9.23, -7.61, 13.1], [-9.23, -8.7, 14.64], [-7.69, -5.44, 14.64], [-7.69, -6.53, 16.18], [-9.23, -7.61, 16.18], [-9.23, -8.7, 17.71], [-7.69, -5.44, 17.71], [-7.69, -6.53, 19.27], [-9.23, -7.6, 19.24], [-9.23, -8.72, 20.74], [-7.68, -5.46, 20.83], [-7.66, -6.56, 22.42], [-9.19, -7.63, 22.32], [-9.27, -8.96, 23.57], [-7.66, -5.43, 23.96], [-7.69, -2.4, 7.21], [-9.23, -3.22, 6.97], [-9.23, -4.35, 8.44], [-7.69, -1.06, 8.48], [-7.69, -2.18, 10.05], [-9.23, -3.27, 10.02], [-9.23, -4.35, 11.56], [-7.69, -1.08, 11.56], [-7.69, -2.18, 13.1], [-9.23, -3.26, 13.1], [-9.23, -4.35, 14.64], [-7.69, -1.09, 14.64], [-7.69, -2.18, 16.18], [-9.23, -3.26, 16.18], [-9.23, -4.35, 17.71], [-7.69, -1.09, 17.71], [-7.69, -2.17, 19.26], [-9.22, -3.26, 19.26], [-9.22, -4.36, 20.8], [-7.69, -1.08, 20.81], [-7.7, -2.16, 22.39], [-9.21, -3.27, 22.35], [-9.21, -4.47, 23.8], [-7.7, -1.03, 23.89], [-10.77, -2.4, 7.21], [-6.15, -7.57, 6.97], [-6.15, -8.7, 8.44], [-4.62, -5.41, 8.48], [-10.77, -2.18, 10.05], [-6.15, -7.62, 10.02], [-6.15, -8.7, 11.56], [-4.62, -5.43, 11.56], [-10.77, -2.18, 13.1], [-6.15, -7.61, 13.1], [-12.3, -4.35, 14.64], [-4.61, -5.44, 14.64], [-10.77, -2.18, 16.18], [-6.15, -7.61, 16.18], [-12.3, -4.35, 17.71], [-4.61, -5.44, 17.71], [-10.76, -2.18, 19.26], [-6.15, -7.62, 19.27], [-12.29, -4.36, 20.8], [-4.62, -5.47, 20.8], [-10.75, -2.23, 22.39], [-6.14, -7.66, 22.42], [-12.19, -4.56, 23.86], [-4.59, -5.38, 23.83], [-4.62, -2.4, 7.21], [-6.15, -3.22, 6.97], [-6.15, -4.35, 8.44], [-4.62, -1.06, 8.48], [-4.62, -2.18, 10.05], [-6.15, -3.27, 10.02], [-6.15, -4.35, 11.56], [-4.62, -1.08, 11.56], [-4.61, -2.18, 13.1], [-6.15, -3.26, 13.1], [-6.15, -4.35, 14.64], [-4.61, -1.09, 14.64], [-4.61, -2.18, 16.18], [-6.15, -3.26, 16.18], [-6.15, -4.35, 17.71], [-4.61, -1.09, 17.71], [-4.61, -2.16, 19.28], [-6.15, -3.26, 19.26], [-6.15, -4.36, 20.77], [-4.63, -1.08, 20.84], [-4.63, -2.16, 22.42], [-6.16, -3.23, 22.33], [-6.14, -4.58, 23.55], [-4.66, -1.09, 23.95], [-4.62, 1.95, 7.21], [-6.15, 1.13, 6.97], [-6.15, 0.0, 8.44], [-13.84, -9.76, 8.48], [-4.62, 2.17, 10.05], [-6.15, 1.08, 10.02], [-6.15, 0.0, 11.56], [-13.84, -9.78, 11.56], [-4.61, 2.18, 13.1], [-6.15, 1.09, 13.1], [-6.15, 0.0, 14.64], [-4.61, 3.26, 14.64], [-4.61, 2.18, 16.18], [-6.15, 1.09, 16.18], [-6.15, 0.0, 17.71], [-4.61, 3.26, 17.71], [-4.62, 2.18, 19.27], [-6.16, 1.09, 19.27], [-6.15, 0.02, 20.84], [-4.62, 3.26, 20.8], [-4.63, 2.22, 22.42], [-6.15, 1.12, 22.39], [-6.16, -0.03, 23.89], [-13.87, -9.64, 23.88], [-7.69, 1.95, 7.21], [-3.08, -3.22, 6.97], [-3.08, -4.35, 8.44], [-1.54, -1.06, 8.48], [-7.69, 2.17, 10.05], [-3.08, -3.27, 10.02], [-3.08, -4.35, 11.56], [-1.54, -1.08, 11.56], [-7.69, 2.18, 13.1], [-3.08, -3.26, 13.1], [-9.23, 0.0, 14.64], [-1.54, -1.09, 14.64], [-1.54, -2.18, 16.18], [-3.08, -3.26, 16.18], [-9.23, 0.0, 17.71], [-1.54, -1.09, 17.71], [-1.54, -2.17, 19.26], [-3.08, -3.26, 19.25], [-3.08, -4.36, 20.76], [-1.55, -1.09, 20.79], [-1.53, -2.16, 22.38], [-3.08, -3.21, 22.29], [-9.22, -0.2, 23.49], [-1.56, -1.11, 23.85], [-10.77, -11.1, 7.21], [-3.08, 1.13, 6.97], [-3.08, 0.0, 8.44], [-10.77, -9.76, 8.48], [-10.77, -10.88, 10.05], [-3.08, 1.08, 10.02], [-3.08, 0.0, 11.56], [-10.77, -9.78, 11.56], [-10.77, -10.88, 13.1], [-3.08, 1.09, 13.1], [-3.08, 0.0, 14.64], [-10.77, -9.79, 14.64], [-10.77, -10.88, 16.18], [-3.08, 1.09, 16.18], [-3.08, 0.0, 17.71], [-10.77, -9.79, 17.71], [-10.77, -10.88, 19.25], [-3.08, 1.08, 19.26], [-3.09, 0.01, 20.83], [-10.78, -9.79, 20.78], [-10.81, -10.88, 22.36], [-3.11, 1.1, 22.4], [-3.08, -0.12, 23.86], [-10.83, -9.73, 23.84], [-13.85, -6.75, 7.21], [-9.23, -11.92, 6.97], [-9.23, -13.05, 8.44], [-7.69, -9.76, 8.48], [-13.84, -6.53, 10.05], [-9.23, -11.97, 10.02], [-9.23, -13.05, 11.56], [-7.69, -9.78, 11.56], [-13.84, -6.53, 13.1], [-9.23, -11.96, 13.1], [-6.15, 4.35, 14.64], [-7.69, -9.79, 14.64], [-13.84, -6.53, 16.18], [-9.23, -11.96, 16.18], [-6.15, 4.35, 17.71], [-7.69, -9.79, 17.71], [-13.84, -6.53, 19.23], [-9.23, -11.96, 19.23], [-0.01, -0.0, 20.76], [-7.69, -9.79, 20.75], [-13.85, -6.55, 22.25], [-9.26, -11.94, 22.27], [-0.09, -0.09, 23.7], [-7.69, -9.87, 23.85], [-12.12, -6.91, 46.76], [-11.25, -7.98, 45.65], [-11.99, -9.59, 45.54], [-9.48, -7.99, 45.86], [-5.22, 1.88, 45.48], [-7.81, 0.39, 45.29], [-6.75, -6.92, 45.07], [-7.19, -9.34, 45.26], [-10.28, -3.04, 44.72], [-7.86, -2.13, 44.11], [-2.88, 0.91, 44.38], [-6.46, 1.18, 44.41], [-9.27, -10.96, 44.29], [-5.34, -0.51, 44.2], [-5.82, -4.51, 44.41], [-11.56, -7.16, 44.08], [-5.36, -6.25, 43.98], [-3.72, -3.09, 43.6], [-8.83, -6.06, 43.75], [-7.32, 2.73, 43.89], [-14.0, -8.92, 43.6], [-5.06, 1.59, 42.77], [-7.22, 0.25, 42.64], [-3.93, -5.5, 42.9], [-6.37, -6.71, 42.52], [-11.4, -10.07, 42.63], [-9.01, -8.58, 42.78], [-9.59, -10.3, 42.64], [-5.34, -0.36, 42.13], [-5.93, -2.09, 42.06], [-3.52, -0.56, 42.16], [-8.48, -3.72, 42.04], [-10.97, -5.08, 41.95], [-9.88, -12.21, 41.94], [-13.88, -6.53, 42.01], [-7.07, 2.52, 41.0], [-13.77, -8.99, 40.9], [-11.14, -7.63, 40.82], [-6.05, -4.72, 40.86], [-9.77, -4.29, 40.87], [-3.44, -3.26, 40.84], [-8.72, -6.08, 40.76], [-9.61, -10.08, 40.54], [-5.63, 0.21, 40.43], [-8.51, -11.84, 40.38], [-7.15, -8.5, 40.57], [-2.97, 1.56, 40.34], [-10.61, -2.77, 40.35], [-8.19, -1.25, 40.3], [-8.44, -3.97, 39.28], [-10.62, -5.29, 39.27], [-13.47, -6.7, 39.28], [-9.78, -12.49, 39.26], [-5.6, -2.47, 39.17], [-3.14, -0.99, 39.18], [-3.8, -2.68, 39.16], [-8.73, -5.92, 38.68], [-9.39, -7.61, 38.66], [-6.93, -6.13, 38.68], [-11.98, -9.16, 38.59], [-5.21, 2.45, 38.57], [-4.1, -4.63, 38.56], [-8.06, 1.03, 38.58], [-10.51, -3.02, 37.53], [-8.05, -1.47, 37.52], [-5.41, -0.08, 37.47], [-9.57, -10.2, 37.5], [-13.25, -9.81, 37.46], [-6.94, -8.79, 37.43], [-2.95, 1.48, 37.36], [-3.84, -2.56, 37.08], [-9.08, -5.35, 37.0], [-8.93, 0.02, 36.98], [-1.39, -1.01, 36.97], [-6.45, -3.94, 36.93], [-14.13, -8.33, 36.92], [-11.67, -6.77, 36.91], [-11.93, -9.51, 35.87], [-4.89, 2.23, 35.86], [-7.73, 0.81, 35.87], [-4.05, -4.98, 35.85], [-9.1, -8.01, 35.76], [-6.63, -6.53, 35.77], [-7.29, -8.22, 35.75], [-3.0, 1.59, 35.27], [-3.65, -0.1, 35.25], [-10.42, -11.67, 35.27], [-6.24, -1.65, 35.18], [-8.71, -3.09, 35.16], [-7.59, -10.17, 35.15], [-11.56, -4.51, 35.17], [-14.01, -8.55, 34.12], [-11.54, -7.01, 34.1], [-8.9, -5.62, 34.06], [-3.84, -2.69, 34.09], [-7.52, -2.3, 34.05], [-1.21, -1.27, 34.02], [-6.45, -4.06, 33.95], [-7.33, -8.1, 33.67], [-3.35, 2.16, 33.59], [-12.42, -5.52, 33.57], [-4.88, -6.54, 33.56], [-9.95, -9.47, 33.52], [-8.4, -0.81, 33.51], [-5.93, 0.74, 33.5], [-6.2, -1.99, 32.46], [-8.38, -3.31, 32.45], [-11.23, -4.73, 32.46], [-7.54, -10.51, 32.44], [-3.36, -0.5, 32.35], [-10.13, -12.07, 32.36], [-1.56, -0.7, 32.34], [-6.49, -3.95, 31.86], [-7.15, -5.64, 31.84], [-4.69, -4.16, 31.86], [-9.74, -7.19, 31.77], [-12.2, -8.63, 31.75], [-8.01, 1.69, 31.74], [-5.82, 3.0, 31.76], [-8.38, -0.95, 30.83], [-5.83, 0.46, 30.63], [-3.14, 1.91, 30.64], [-7.28, -8.2, 30.68], [-11.0, -7.83, 30.67], [-10.76, -2.47, 30.37], [-10.0, -9.64, 30.64], [-1.59, -0.63, 30.24], [-6.87, -3.31, 30.21], [-6.68, 1.99, 30.11], [-14.5, -7.8, 30.16], [-4.25, -1.81, 29.85], [-11.85, -6.3, 30.17], [-9.38, -4.78, 30.05], [-9.58, -7.53, 29.18], [-11.8, -8.85, 29.09], [-5.44, 2.72, 29.04], [-7.9, 1.32, 28.93], [-6.88, -5.81, 28.87], [-4.37, -4.45, 28.91], [-5.1, -6.08, 28.78], [-9.9, -9.55, 28.59], [-10.55, -11.23, 28.4], [-8.14, -9.85, 28.82], [-3.98, 0.1, 27.76], [-6.16, -1.48, 27.2], [-11.68, -3.75, 28.16], [-9.34, -2.5, 27.96], [-11.63, -6.57, 27.58], [-9.59, -5.0, 27.2], [-6.92, -3.81, 26.77], [-1.21, -0.71, 26.84], [-4.69, -0.77, 26.31], [-14.12, -8.12, 27.09], [-3.69, -2.27, 26.46], [-5.16, -5.99, 26.79], [-10.14, -8.85, 26.95], [-10.47, -3.46, 26.62], [-8.51, -0.2, 26.66], [-7.98, -7.29, 26.53], [-6.02, 0.56, 25.5], [-12.59, -10.32, 26.48], [-3.19, 0.44, 25.44], [-9.27, -3.41, 25.21], [-5.76, -8.19, 25.44], [-9.54, -11.98, 25.02], [-7.64, -9.91, 26.45], [-14.04, -7.04, 25.57], [-12.35, -7.69, 25.13]], "largest_force_eV_per_A": 0.041}, "notes_on_the_results": {"warnings": ["Alone, the slab of SiC has states deep in its gap, as a face that isn't fully reconstructed does. Its bare levels, the dipole and the work may therefore be far from a real surface's, and so may the line-up where the crystals hardly bond.", "Ba₃W₂O₉'s bare levels, and so the dipole, are those of its partly filled plane, and may be far from a real surface's. So may the line-up, where the crystals hardly bond.", "The joined cell has rearranged, moving an atom of O in Ba₃W₂O₉ by 1.3 Å, and another search could end elsewhere."]}, "run_times": ["structure search with the learned potential PET-MAD and D3 (384 atoms): 2,010 s on 16 vCPUs (AMD EPYC).", "r²SCAN+rVV10 potentials and edges of a bulk crystal in our DFT code, 2 runs (2 to 28 atoms): 6 to 11 s each on 16 vCPUs (Intel Xeon).", "HSE06 band edges of a bulk crystal in our DFT code (2 atoms): 8 s on 16 vCPUs (Intel Xeon).", "HSE06 band edges of a bulk crystal in our DFT code (28 atoms): 9 s on 60 vCPUs (AMD EPYC).", "r²SCAN+rVV10 relaxation of a slab in our DFT code, 3 runs (168 to 384 atoms): 163 to 2,340 s each on 16 vCPUs (AMD EPYC).", "r²SCAN+rVV10 single point of a slab in our DFT code (384 atoms): 502 s on 60 vCPUs (Intel Xeon).", "r²SCAN+rVV10 single point of a slab in our DFT code, 2 runs (168 to 216 atoms): 148 to 178 s each on 16 vCPUs (AMD EPYC)."]}